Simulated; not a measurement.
{"series": "Adsorption of the compounds MH3 on bare α-Al₂O₃(0001)", "what_changes": "the central atom M", "about": "These values are gathered from the members' own records, and the series may have further members that aren't given here. A pair of members is compared in the methods that have both. The methods disagree on it if two put it in opposite orders, each by more than any stated margin, and it's otherwise too close to tell if one is within that margin. Signs are counted likewise. A percentage is null where the mean size is within the margin. Agreement between methods doesn't show that they're right.", "quantities": [{"quantity": "adsorption energy, in eV", "methods_and_checks": ["Plane-wave PAW DFT, with one adsorbate in a periodic slab's cell. A learned potential proposed the poses, r²SCAN+rVV10 relaxed the best, and the other functionals took its lowest structure, which they relaxed again on metals and left as it was elsewhere, so another form may be lower in them. Each value is for the lowest structure found in which the adsorbate stays whole, counted from the clean slab and the free adsorbate, and is negative for binding. A member that reacted in every start, or in effect in its lowest structure, is missing. Reactions weren't searched for and no barrier was calculated, so a member with no remark on a lower product may be only metastable too. Members can also differ in their cell, as each one's coverage shows, and unlike surfaces in their slab's thickness and in how fully they're ended."], "members": [{"member": "BH3", "note": "0.7 per nm²; B bonded to the surface's O at 1.56 Å; counted from the monomer, though its vapour can be largely dimers; its class is unchecked against measurements", "r²SCAN+rVV10": -1.96, "rev-vdW-DF2": -1.85, "RPBE-D3": -1.8, "HSE06-D3": -1.99, "ωB97M-V": -1.85}, {"member": "PH3", "note": "0.7 per nm²; P bonded to the surface's Al at 2.47 Å; its class is unchecked against measurements", "r²SCAN+rVV10": -0.96, "rev-vdW-DF2": -0.87, "RPBE-D3": -0.86, "HSE06-D3": -1.07, "ωB97M-V": -0.89}, {"member": "AsH3", "note": "0.7 per nm²; As bonded to the surface's Al at 2.56 Å; its class is unchecked against measurements", "r²SCAN+rVV10": -0.79, "rev-vdW-DF2": -0.69, "RPBE-D3": -0.72, "HSE06-D3": -0.95, "ωB97M-V": -0.76}], "agreement": {"margin": 0.05, "all methods": {"on_each_member's_sign": {"agree": 3, "disagree": 0}, "on_each_pair's_order": {"agree": 3, "disagree": 0}}, "rev-vdW-DF2 against r²SCAN+rVV10": {"on_each_member's_sign": {"agree": 3, "disagree": 0}, "on_each_pair's_order": {"agree": 3, "disagree": 0}, "mean_difference": 0.1, "mean_absolute_difference_as_percent_of_the_mean_size": 8.1, "mean_absolute_difference_in_changes_between_members_as_percent_of_their_mean_size": 1.7}, "RPBE-D3 against r²SCAN+rVV10": {"on_each_member's_sign": {"agree": 3, "disagree": 0}, "on_each_pair's_order": {"agree": 3, "disagree": 0}, "mean_difference": 0.11, "mean_absolute_difference_as_percent_of_the_mean_size": 8.9, "mean_absolute_difference_in_changes_between_members_as_percent_of_their_mean_size": 7.7}, "HSE06-D3 against r²SCAN+rVV10": {"on_each_member's_sign": {"agree": 3, "disagree": 0}, "on_each_pair's_order": {"agree": 3, "disagree": 0}, "mean_difference": -0.1, "mean_absolute_difference_as_percent_of_the_mean_size": 8.1, "mean_absolute_difference_in_changes_between_members_as_percent_of_their_mean_size": 11.1}, "ωB97M-V against r²SCAN+rVV10": {"on_each_member's_sign": {"agree": 3, "disagree": 0}, "on_each_pair's_order": {"agree": 3, "disagree": 0}, "mean_difference": 0.07, "mean_absolute_difference_as_percent_of_the_mean_size": 5.7, "mean_absolute_difference_in_changes_between_members_as_percent_of_their_mean_size": 6.8}}}]}